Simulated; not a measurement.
{"material": "amorphous Si₆₅Ta₃₅ oxynitride with 11% N", "family": "silicate, aluminate and oxynitride glasses", "design": {"Al": 0, "Mg": 0, "Sr": 0, "La": 0, "Y": 0, "Sc": 0, "Ta": 35, "Ti": 0, "nitrogen": 11}, "nominal_atomic_percent": {"Si": 21.23, "Ta": 11.43, "O": 59.93, "N": 7.41}, "method": "One small cell of this glass, which a learned potential quenched from the melt. r²SCAN in the DFT code relaxed the atoms without spin, in a cell whose volume the potential had set, and HSE06 was run on the result. A gap lies between a cell's highest filled and lowest empty levels at Γ, so tail and defect states count. The formation energy is from the elements' crystals and O₂ and N₂ molecules, with no correction. The quench is many orders of magnitude faster than any real melt's, and the glass has no hydrogen or pores, so a deposited film may be denser or lighter. This composition may crystallise, unmix or lose nitrogen when it is really melted.", "check_against_measurements": "None of these values has been checked against measurements.", "atoms_in_the_cell": {"N": 6, "O": 45, "Si": 17, "Ta": 8}, "shows_crystalline_order": false, "formation_energy_ev_per_atom": -2.652, "r2scan_gap_ev": 3.029, "hse06_gap_ev": 3.941, "relaxation": {"converged": true, "steps": 9, "energy_change_ev": -0.259, "largest_force_left_ev_per_angstrom": 0.032}, "structure_from_the_learned_potential": {"cubic_cell_side_angstrom": 10.49, "positions_angstrom": {"N": [[8.49, 8.689, 5.199], [1.733, 10.022, 5.123], [10.384, 3.295, 6.962], [7.613, 3.893, 2.007], [9.348, 1.171, 5.578], [0.703, 3.427, 9.637]], "O": [[7.683, 3.148, 6.774], [0.722, 7.236, 2.31], [5.191, 2.709, 6.069], [10.26, 9.37, 0.79], [3.398, 0.817, 6.782], [0.433, 6.903, 10.252], [9.188, 1.596, 8.758], [7.52, 10.229, 9.799], [4.565, 0.016, 2.002], [6.852, 0.874, 7.509], [1.061, 4.951, 5.013], [6.37, 9.256, 3.607], [6.461, 1.427, 3.068], [2.729, 7.352, 5.768], [5.053, 7.213, 4.573], [2.254, 9.155, 7.685], [1.748, 4.13, 1.915], [9.834, 5.123, 2.762], [2.891, 6.289, 3.362], [2.995, 2.249, 4.669], [9.852, 10.155, 3.183], [7.548, 7.832, 8.844], [7.877, 9.138, 1.586], [7.618, 6.024, 3.776], [2.251, 8.659, 0.68], [1.248, 5.458, 7.786], [8.581, 1.215, 1.517], [6.18, 2.142, 0.557], [4.018, 4.877, 5.154], [3.583, 0.222, 9.288], [7.319, 6.67, 0.872], [2.293, 1.141, 0.886], [9.392, 6.309, 7.828], [1.253, 1.119, 8.343], [4.438, 0.146, 4.527], [5.624, 2.902, 8.55], [0.196, 8.323, 6.263], [3.824, 3.332, 10.411], [8.958, 9.705, 7.686], [6.103, 4.657, 10.374], [2.617, 3.575, 6.806], [5.112, 8.785, 0.103], [8.777, 3.664, 4.571], [6.997, 7.123, 6.395], [8.802, 4.863, 10.135]], "Si": [[5.438, 3.232, 10.093], [7.492, 5.063, 0.622], [3.679, 6.436, 4.778], [1.799, 8.632, 6.192], [2.571, 0.227, 8.015], [9.043, 2.785, 5.928], [8.398, 4.642, 3.35], [6.324, 2.396, 7.194], [9.131, 10.151, 1.734], [8.119, 0.384, 8.443], [0.126, 2.313, 8.402], [0.739, 8.055, 0.914], [7.248, 2.163, 1.808], [1.199, 4.364, 6.576], [3.054, 0.658, 5.181], [3.757, 3.352, 5.662], [5.517, 0.095, 3.337]], "Ta": [[3.575, 9.967, 0.525], [6.973, 8.452, 0.019], [2.077, 2.931, 0.466], [8.601, 7.892, 7.107], [1.15, 5.514, 3.139], [9.99, 10.029, 5.063], [6.941, 7.633, 4.541], [10.388, 5.443, 9.186]]}}, "structure_relaxed_by_dft": {"cubic_cell_side_angstrom": 10.49, "positions_angstrom": {"N": [[8.581, 8.604, 5.151], [1.741, 10.022, 5.167], [10.369, 3.262, 6.966], [7.629, 3.888, 2.013], [9.392, 1.101, 5.567], [0.706, 3.418, 9.633]], "O": [[7.686, 3.109, 6.762], [0.737, 7.209, 2.175], [5.19, 2.711, 6.051], [10.281, 9.402, 0.708], [3.405, 0.84, 6.789], [0.468, 6.967, 10.115], [9.153, 1.585, 8.776], [7.421, 10.22, 9.803], [4.549, 0.004, 2.0], [6.818, 0.867, 7.516], [1.061, 4.902, 4.994], [6.374, 9.25, 3.614], [6.471, 1.406, 3.042], [2.742, 7.342, 5.868], [5.052, 7.21, 4.608], [2.274, 9.175, 7.738], [1.716, 4.16, 1.933], [9.78, 5.222, 2.89], [2.815, 6.36, 3.464], [3.002, 2.245, 4.663], [9.909, 10.136, 3.115], [7.634, 7.784, 8.925], [7.93, 9.105, 1.557], [7.536, 5.949, 3.916], [2.269, 8.7, 0.63], [1.23, 5.441, 7.74], [8.588, 1.204, 1.476], [6.194, 2.15, 0.539], [4.0, 4.878, 5.168], [3.591, 0.315, 9.306], [7.254, 6.651, 0.94], [2.247, 1.215, 0.876], [9.342, 6.252, 7.751], [1.229, 1.102, 8.323], [4.452, 0.146, 4.537], [5.607, 2.907, 8.534], [0.22, 8.318, 6.321], [3.841, 3.371, 10.405], [8.901, 9.691, 7.745], [6.153, 4.658, 10.335], [2.606, 3.553, 6.807], [5.079, 8.741, 0.044], [8.78, 3.576, 4.551], [6.932, 7.321, 6.475], [8.843, 4.953, 10.182]], "Si": [[5.448, 3.243, 10.079], [7.503, 5.069, 0.642], [3.675, 6.454, 4.838], [1.821, 8.636, 6.251], [2.575, 0.255, 8.025], [9.042, 2.72, 5.92], [8.364, 4.629, 3.407], [6.309, 2.385, 7.183], [9.152, 10.151, 1.689], [8.061, 0.386, 8.476], [0.104, 2.293, 8.424], [0.752, 8.087, 0.826], [7.26, 2.158, 1.796], [1.193, 4.327, 6.547], [3.065, 0.667, 5.191], [3.744, 3.349, 5.665], [5.521, 0.088, 3.333]], "Ta": [[3.654, 9.926, 0.472], [6.996, 8.412, 0.021], [2.086, 2.971, 0.466], [8.652, 7.931, 7.095], [1.134, 5.529, 3.12], [10.063, 9.995, 4.987], [6.946, 7.647, 4.594], [10.37, 5.478, 9.116]]}}, "run_times": ["a learned potential's quench at 7 K/ps in LAMMPS, 4 melts to a run, 4 runs (398 to 401 atoms): 3,138 to 4,382 s each on 4 vCPUs (AMD EPYC).", "a learned potential's quench of 6 small cells in LAMMPS (83 atoms): 206 s on 4 vCPUs (AMD EPYC).", "r²SCAN relaxation, 6 runs (76 to 83 atoms): 53 to 121 s each on 16 vCPUs (Intel Xeon).", "r²SCAN single point, 6 runs (76 to 83 atoms): 8 to 15 s each on 16 vCPUs (Intel Xeon).", "HSE06 single point, 6 runs (76 to 83 atoms): 18 to 26 s each on 16 vCPUs (Intel Xeon)."]}